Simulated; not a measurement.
{"formula": "Ti4GaSb", "space_group": "P4/mcc", "property": "orbital make-up of the electronic states", "method": {"name": "r²SCAN, with Löwdin's projections of the states", "program": "our DFT code", "known_error": "In our tests on 61 crystals, our DFT code and VASP agreed within 0.05 eV on a centre and 1 point on a share nine times in ten, but another choice of orbitals often changes a share by 10 to 60% of itself, and typically moves a centre by 0.1 eV, or by 0.3 for an early metal's d and 0.7 for a metal's p."}, "notes": ["Our DFT code projects the states on free atoms' orbitals, made orthogonal by Löwdin's method, and our own script averages over energy, so counts and shares are approximate.", "A shell's centre is the mean energy of the middle 80% of its filled states, over all its element's atoms, and its marks are the means around their 10% and 90% points. Its count includes its share of the bonds, so a formally empty shell has one too.", "Energies are from the Fermi level, and states are counted down to −17 eV. A shell may have gaps between its marks, so its centre is a mean and needn't be a level. Weight in a distant band can pull a mark far out, and the centre too.", "Densities of states are of both spins, and are converged to about 5%, except beside narrow peaks and in dips. Those at the Fermi level are averaged over about 0.1 eV, so beside a steep edge they take in its tail.", "The rest of the states lies in shells that aren't named, such as most elements' outer s, or in no orbital, as between the atoms. Most metals' empty p shells aren't projected on, so their neighbours' counts and shares take in part of that weight.", "These states are calculated without spin–orbit coupling, which would split Sb 5p."], "caution": "The crystal's structure or ground state is in some doubt; see the notes after the results.", "values": {"filled_shells": {"Ti 3d": {"electrons_per_atom": 2.9, "centre_eV": -1.13, "lower_mark_eV": -3.6, "upper_mark_eV": -0.3}, "Ga 4s": {"electrons_per_atom": 1.2, "centre_eV": -6.66, "lower_mark_eV": -8.5, "upper_mark_eV": -3.2}, "Ga 4p": {"electrons_per_atom": 2.7, "centre_eV": -2.43, "lower_mark_eV": -6.0, "upper_mark_eV": -0.8}, "Sb 5s": {"electrons_per_atom": 1.5, "centre_eV": -10.63, "lower_mark_eV": -12.8, "upper_mark_eV": -5.0}, "Sb 5p": {"electrons_per_atom": 3.7, "centre_eV": -4.23, "lower_mark_eV": -7.9, "upper_mark_eV": -2.0}}, "states_at_the_fermi_level_per_eV_per_atom": 0.55, "mean_states_per_eV_per_atom_in_ranges_from_the_fermi_level": {"−1.5 to 0 eV": 1.2, "−0.3 to 0 eV": 0.77, "0 to 0.3 eV": 0.51, "0 to 1.5 eV": 0.82}, "shares_at_the_fermi_level_percent": {"Ti 3d": 89, "Ga 4p": 3, "Sb 5p": 2, "the rest": 6}, "states_at_the_fermi_level_per_eV_per_atom_of_its_element": {"Ti 3d": 0.73, "Ga 4s": 0.003, "Ga 4p": 0.12, "Sb 5s": 0.007, "Sb 5p": 0.068}}, "structure": {"cell": {"a": 6.286, "c": 5.444}, "sites": [["Ti", "8m", 0.1396, 0.3417, 0], ["Ga", "2a", 0, 0, 0.25], ["Sb", "2c", 0.5, 0.5, 0.25]], "relaxed_in": "r²SCAN", "starting_structure": "a guess, made by putting other elements into a structure that a learned potential had relaxed, and scaling its cell"}, "ground_state": {"method": "r²SCAN", "program": "our DFT code", "energy_above_hull_meV_per_atom": 192, "magnetic_order": "antiferromagnetic"}, "notes_on_the_results": {"notes": ["Within 1.5 eV of the Fermi level the density of states, per eV and atom and averaged over about 0.1 eV, is highest (1.52) at −0.75 eV. It stays above half of that from −1.38 to −0.12 eV. Within 1.5 eV of the Fermi level it is lowest (0.50) at +0.15 eV.", "The remaining notes are on the crystal's structure and ground state.", "Only some starts reach its moments, and DFT often gives such a metal moments that the real one lacks, so this one's may not be real."]}, "run_times": {"this_property": ["Our DFT code, r²SCAN single point with density of states (12 atoms, 252 k-points, 1,452-point k-mesh for the density of states, spin-polarised): 81 s on 16 vCPUs (AMD EPYC)."]}}